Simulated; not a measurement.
{"film": "amorphous In–Ga–Zn oxide (In:Ga:Zn = 1:1:2)", "defect": "an oxygen vacancy", "series": "Oxygen vacancies in amorphous In–Ga–Zn oxide (In:Ga:Zn = 1:1:2), from site to site", "method": "Plane-wave PAW DFT in our DFT code, at the one k-point (¼, ¼, ¼) and at the film's own fixed lattice. r²SCAN found the structures, with the middle of a smooth cutoff at 330 eV in the searches and then at 540 eV. HSE06, DD-PBE0 and HISS are single points at those structures, at 510 eV. DD-PBE0 has 1/ε∞ = 0.28 of exact exchange, by the film's calculated ε∞, and HISS is a double range-separated hybrid. An even number of electrons was relaxed without spin, and then tested for a lower magnetic state in r²SCAN, but in the hybrids only at saddles with a narrow gap. \"HSE06, relaxed\" is no single point, but has each structure converged again in HSE06. At each charge DFT relaxed starting structures about the site, and for a full shell that stayed there a learned potential proposed more. The lowest form at the site was taken, which needn't be the lowest in the cell. Where hops were searched, it then settled, step by step, into any lower minimum that it reaches with its electrons kept, either over less than 0.2 eV or, if that minimum is no hop away, by a way no higher than its lowest hop. Values are for the settled form unless they say otherwise. A vacancy lies at that O site of the perfect film which is left over when all O are matched to those by the least movement, so it can move while trapped electrons stay on some of the same metals. An ionised one often settles at another site, and its main level then includes that move. Annealing, which wasn't done, would let an ionised one find lower sites and the glass close up further about it, and so raise its levels. A hop moves an O or H by over 1.5 Å to another site, or changes what an H is bonded to. It keeps any trapped electrons at every minimum and saddle on its way, and in r²SCAN has a barrier back of at least 0.15 eV. Its barrier is r²SCAN's highest saddle over the start, with no zero-point energy or correction for images. Where it has several, those within 0.1 eV of that one were tested too, and some lower ones, as where its prefactor is large. Its rate adds the waiting time over any of them that lengthens the wait by a quarter or more in some method. An untested one may still be the slowest. A rate is along that one way, and counts no time in any minimum but the start. A hop's end may fall further. A single hop may be undone, so these aren't the activation energies of diffusion. Climbing-image nudged elastic bands (NEBs) ran towards the likeliest neighbouring minima. A saddle was sought at each hump, and any that converged was relaxed down both sides, until saddles, or NEBs with no hump, joined the two ends, or a few rounds had run. The lowest hops found are given, with each sort of end in turn. Rates are from harmonic transition-state theory with quantum modes and no thermal expansion, times Skodje and Truhlar's tunnelling factor for a parabolic barrier. A prefactor is one saddle's rate divided by exp(−barrier/kT), so it includes the zero-point energy, which the barrier leaves out. Every method's rate has r²SCAN's prefactor, in which any other mode within 15 cm⁻¹ of zero counts as 15. The modes are the whole cell's, at the lower cutoff. Structures and charges are r²SCAN's. In, Ga and Zn count as bonded to O within 2.65, 2.35 and 2.5 Å, and to H within 2.45, 2.2 and 2.25. A bond to O is broken or made if it passes that by 0.15 Å on both sides. Coordinates are in Å from the O, the vacant site, the H or the middle of two H.", "film's_making": "The film is modelled by 8 cubic, periodic and stoichiometric cells of 162 atoms, with no surface and no hydrogen of their own. A learned potential cooled each from a melt, at 30 K/ps from 1,900 to 700 K, at no pressure. Most compositions were cooled more slowly, but those like this one then tend to crystallise. r²SCAN relaxed the cells to zero pressure, though a cube keeps a shear stress of about 1 GPa, and aged them: it put a vacancy (neutral, and +2) or a proton at each O, or a hydride beside each metal atom, relaxed, undid that and relaxed again, and kept any form that was over 0.04 eV lower with no O–O or metal–metal bond. A wider search can still find lower ones. A sputtered or ALD film isn't made so, and its structure may differ.", "known_errors": "At 34 sites r²SCAN's search was repeated with twice the effort and another seed. Of their 50 lowest barriers, 37 stayed within 0.05 eV. The rest moved by a median of 24%, and three several-fold, mostly as the defect began in another form. At the full cutoff and with opposite finite differences, 12 hops' r²SCAN prefactors moved by 0.08 of a decade (root mean square; 20%), but the harmonic approximation itself wasn't tested. Converged again in cells eight times as large, in r²SCAN at the lower cutoff, 61 barriers moved by 0.10 eV (root mean square; 12% of their mean), and most where the defect rearranges the film widely. Nine more had saddles whose filled level lay over r²SCAN's conduction edge or within 0.3 eV of it, and at least four of those ionised. Even with their electrons kept at the defect, the nine fell by 25% on average (17% in HSE06 at those structures), and two by over 75%. At the same structures, 31 r²SCAN barriers differed in VASP by 0.05 eV (root mean square; 6%). Against the RPA at the same structures, 36 barriers of defects with H were on average 12% lower in r²SCAN, and 7 to 8% in HSE06 and DD-PBE0, while HISS's scattered by 12%. For 24 of bare vacancies, the root mean square difference was 5% in HSE06 and DD-PBE0, 10% in r²SCAN and 14% in HISS. ", "lab_check": "We found no measured barrier or rate that is known to be this defect's, so these values are unchecked. Models of films' anneals and transistors' drift that were built on like calculations have missed their tests against measurements.", "cell": {"atoms": "In18 Ga18 Zn36 O90", "side_Å": 12.73, "film's_density_g/cm³": 5.67}, "site": "cell 4, site 83 (InGa2), an O that was chosen at random, apart from its cell's others, but its defect then led to a lower form of the cell, in which it needn't be a typical one", "charges": [{"charge": "+2", "start": {"vacant_O_site_in_the_perfect_film": {"its_metals_(and_how_many_O_each_has)": "Ga at 1.84 Å (4 O), Ga at 1.87 Å (4 O), In at 2.21 Å (6 O)", "Bader_charge_e": -1.32, "electron's_potential_energy_over_the_mean_at_O_eV": -0.21}}, "search": "12 relaxations at neighbouring places, 38 NEBs and 42 saddles", "hops": [{"hop": "the vacancy moves", "saddles_on_the_way": 4, "film's_change": {"furthest_move": "O by 2.90 Å", "move_over_0.5_Å": "5 O, 4 Zn, 2 Ga and 1 In", "bonds_broken": "1 In–O, 3 Ga–O and 4 Zn–O", "bonds_made": "2 In–O, 2 Ga–O and 3 Zn–O"}, "saddle": {"its_unstable_mode_moves_most": "O", "moving_O's_metals": "Ga at 1.83 Å (4 O), Zn at 2.03 Å (4 O), Ga at 2.31 Å (4 O), In at 2.62 Å (6 O)", "atoms_within_3.5_Å_of_the_moving_O_xyz": "O 0.00 0.00 0.00; Ga -0.55 1.29 1.19; Zn 0.05 -1.65 -1.19; Ga -1.97 -1.01 0.64; O -1.45 -0.11 2.16; In 2.45 -0.61 0.71; O -1.12 -2.54 0.17; O 1.79 -2.32 -0.63; O -1.56 2.58 0.34; O 1.13 1.28 -2.65; O 1.48 -1.60 2.31; Ga -0.20 -1.25 3.00; O 0.39 2.49 2.19; O -0.77 -1.37 -2.96; O 3.21 -0.02 -1.22", "imaginary_wavenumber_cm⁻¹": 176}, "end": {"metals_about_the_emptied_site": "Ga2Zn"}, "end_over_the_start_eV": {"r²SCAN": -0.49, "HSE06": -0.61, "DD-PBE0": -0.61, "HISS": -0.68}, "barrier_eV": {"r²SCAN": 0.89, "HSE06": 0.86, "DD-PBE0": 0.9, "HISS": 1.0, "HSE06, relaxed": 0.86}, "barrier's_range_across_methods": {"eV": 0.14, "percent_of_their_mean": 15}, "zero-point_change_eV": -0.04, "other_saddles_that_slow_it": [{"over_r²SCAN's_highest_eV": {"r²SCAN": -0.14, "HSE06": -0.15, "DD-PBE0": -0.16, "HISS": -0.2}, "imaginary_wavenumber_cm⁻¹": 108, "zero-point_change_eV": -0.03, "prefactor_THz": {"100 °C": 57.0, "250 °C": 56.0, "400 °C": 56.0}}], "rates": {"100 °C": {"prefactor_THz": 330.0, "log10_of_the_rate_per_second": {"r²SCAN": 2.5, "HSE06": 2.8, "DD-PBE0": 2.4, "HISS": 1.0, "HSE06, relaxed": 2.9}, "range_in_decades": 1.8}, "250 °C": {"prefactor_THz": 320.0, "log10_of_the_rate_per_second": {"r²SCAN": 5.9, "HSE06": 6.1, "DD-PBE0": 5.8, "HISS": 4.9, "HSE06, relaxed": 6.1}, "range_in_decades": 1.3}, "400 °C": {"prefactor_THz": 310.0, "log10_of_the_rate_per_second": {"r²SCAN": 7.7, "HSE06": 7.9, "DD-PBE0": 7.7, "HISS": 7.0, "HSE06, relaxed": 7.9}, "range_in_decades": 0.9}}, "notes": ["At the end, relaxing in HSE06 led to another structure, with a move of 0.5 Å, so that has no value.", "Its rates count the other saddle given too, while the barrier and the prefactor beside them are those of r²SCAN's highest alone. A height over it is from single points at both saddles, as the search left them, with spin tested only at a narrow gap. Relaxed HSE06 takes HSE06's."]}, {"hop": "the vacancy moves", "saddles_on_the_way": 1, "film's_change": {"furthest_move": "O by 2.57 Å", "move_over_0.5_Å": "3 O, 1 Ga and 2 Zn", "bonds_broken": "1 In–O, 1 Ga–O and 1 Zn–O", "bonds_made": "1 In–O and 2 Zn–O"}, "saddle": {"its_unstable_mode_moves_most": "O", "moving_O's_metals": "Ga at 1.74 Å (3 O), In at 2.01 Å (4 O)", "atoms_within_3.5_Å_of_the_moving_O_xyz": "O 0.00 0.00 0.00; Ga 0.07 1.59 -0.69; In 0.60 -0.31 1.89; O -0.43 -2.55 -0.33; Zn -2.04 -1.76 -0.77; O -0.64 1.57 -2.31; Zn 0.67 -2.38 -1.85; O 0.74 3.06 0.05; O 2.58 -1.02 1.66; In 3.04 -0.34 -1.30; O -0.66 -1.49 2.95; O 1.66 1.36 2.63", "imaginary_wavenumber_cm⁻¹": 119}, "end": {"metals_about_the_emptied_site": "In2Ga"}, "end_over_the_start_eV": {"r²SCAN": 0.33, "HSE06": 0.24, "DD-PBE0": 0.24, "HISS": 0.18, "HSE06, relaxed": 0.24}, "barrier_eV": {"r²SCAN": 0.98, "HSE06": 0.83, "DD-PBE0": 0.82, "HISS": 0.7, "HSE06, relaxed": 0.82}, "barrier's_range_across_methods": {"eV": 0.27, "percent_of_their_mean": 33}, "zero-point_change_eV": 0.04, "rates": {"100 °C": {"prefactor_THz": 17.0, "log10_of_the_rate_per_second": {"r²SCAN": 0.0, "HSE06": 2.0, "DD-PBE0": 2.1, "HISS": 3.8, "HSE06, relaxed": 2.1}, "range_in_decades": 3.7}, "250 °C": {"prefactor_THz": 24.0, "log10_of_the_rate_per_second": {"r²SCAN": 4.0, "HSE06": 5.4, "DD-PBE0": 5.5, "HISS": 6.6, "HSE06, relaxed": 5.5}, "range_in_decades": 2.6}, "400 °C": {"prefactor_THz": 29.0, "log10_of_the_rate_per_second": {"r²SCAN": 6.1, "HSE06": 7.2, "DD-PBE0": 7.3, "HISS": 8.2, "HSE06, relaxed": 7.3}, "range_in_decades": 2.1}}}, {"hop": "the vacancy moves", "saddles_on_the_way": 1, "film's_change": {"furthest_move": "O by 1.84 Å", "move_over_0.5_Å": "3 O, 1 Ga and 1 Zn", "bonds_broken": "1 Ga–O and 1 Zn–O", "bonds_made": "1 Ga–O"}, "saddle": {"its_unstable_mode_moves_most": "Ga", "moving_O's_metals": "Ga at 1.85 Å (4 O), In at 2.06 Å (5 O)", "atoms_within_3.5_Å_of_the_moving_O_xyz": "O 0.00 0.00 0.00; Ga -1.07 -0.88 1.22; In 1.92 -0.08 -0.74; Ga -1.70 1.75 0.39; O -2.59 0.14 0.54; O -0.61 -0.19 2.90; O 1.12 -1.96 -2.03; O -2.00 -1.87 -1.34; O -0.41 2.91 0.91; Zn -0.64 -1.51 -2.65; O 3.01 1.43 0.41; Ga -3.12 -0.40 -1.22; O -1.61 -2.58 1.70", "imaginary_wavenumber_cm⁻¹": 79}, "end": {"metals_about_the_emptied_site": "InGaZn"}, "end_over_the_start_eV": {"r²SCAN": 0.84, "HSE06": 0.83, "DD-PBE0": 0.85, "HISS": 0.9, "HSE06, relaxed": 0.82}, "barrier_eV": {"r²SCAN": 1.06, "HSE06": 1.1, "DD-PBE0": 1.13, "HISS": 1.2, "HSE06, relaxed": 1.1}, "barrier's_range_across_methods": {"eV": 0.14, "percent_of_their_mean": 12}, "zero-point_change_eV": -0.02, "rates": {"100 °C": {"prefactor_THz": 16.0, "log10_of_the_rate_per_second": {"r²SCAN": -1.2, "HSE06": -1.7, "DD-PBE0": -2.0, "HISS": -3.1, "HSE06, relaxed": -1.6}, "range_in_decades": 1.9}, "250 °C": {"prefactor_THz": 16.0, "log10_of_the_rate_per_second": {"r²SCAN": 2.9, "HSE06": 2.6, "DD-PBE0": 2.3, "HISS": 1.6, "HSE06, relaxed": 2.6}, "range_in_decades": 1.3}, "400 °C": {"prefactor_THz": 16.0, "log10_of_the_rate_per_second": {"r²SCAN": 5.2, "HSE06": 5.0, "DD-PBE0": 4.8, "HISS": 4.2, "HSE06, relaxed": 5.0}, "range_in_decades": 1.0}}}]}, {"charge": "0", "start": {"vacant_O_site_in_the_perfect_film": {"its_metals_(and_how_many_O_each_has)": "Ga at 1.84 Å (4 O), Ga at 1.87 Å (4 O), In at 2.21 Å (6 O)", "Bader_charge_e": -1.32, "electron's_potential_energy_over_the_mean_at_O_eV": -0.21}, "trapped_electrons": {"of_the_highest_filled_level": "Ga with 3 O has 17% (and gains 0.65 e), Ga with 3 O has 14% (and gains 0.56 e)", "closest_of_those_metals": "Ga–Ga at 2.56 Å, against 3.33 in the perfect film"}}, "search": "13 relaxations at neighbouring places, 16 NEBs and 20 saddles", "ionising": "It can give electrons to the conduction band. In r²SCAN the lowest such way found has its top 0.90 eV over the start. That is only an upper bound, and has no rate, since the band lies well over its true edge at this k-point. That way is lower than any hop that was found at this charge, so in r²SCAN it would probably ionise first.", "hops": [{"hop": "the vacancy moves", "saddles_on_the_way": 1, "film's_change": {"furthest_move": "O by 1.96 Å", "move_over_0.5_Å": "5 O, 3 Zn, 2 In and 1 Ga", "bonds_broken": "5 In–O and 3 Zn–O", "bonds_made": "5 In–O, 1 Ga–O and 4 Zn–O"}, "saddle": {"its_unstable_mode_moves_most": "O", "moving_O's_metals": "Ga at 1.84 Å (3 O), Zn at 1.93 Å (4 O), Zn at 2.07 Å (5 O)", "atoms_within_3.5_Å_of_the_moving_O_xyz": "O 0.00 0.00 0.00; Ga 0.51 -1.75 -0.28; Zn 0.60 1.83 -0.13; Zn -0.64 0.12 -1.96; Ga -1.22 -1.22 1.68; O 0.02 -1.81 -2.01; O -0.79 2.22 -1.59; O -2.67 -0.06 1.23; O -0.43 2.76 1.29; O -0.66 -0.04 3.01; O 2.31 -2.09 -0.02; Zn -1.64 1.58 2.25; O 2.48 2.18 -0.54; O -2.58 -0.41 -2.14; Ga -3.41 -0.28 -0.49", "imaginary_wavenumber_cm⁻¹": 84}, "end": {"trapped_electrons": {"of_the_highest_filled_level": "In with 3 O has 19% (and gains 0.71 e), Ga with 3 O has 13% (and gains 0.50 e)", "closest_of_those_metals": "In–Ga at 2.60 Å, against 2.89 in the perfect film"}, "metals_about_the_emptied_site": "InGaZn2"}, "end_over_the_start_eV": {"r²SCAN": 0.78, "HSE06": 0.91, "DD-PBE0": 0.96, "HISS": 1.22, "HSE06, relaxed": 0.9}, "barrier_eV": {"r²SCAN": 1.44, "HSE06": 1.6, "DD-PBE0": 1.68, "HISS": 2.02, "HSE06, relaxed": 1.58}, "barrier's_range_across_methods": {"eV": 0.58, "percent_of_their_mean": 35}, "zero-point_change_eV": -0.11, "rates": {"100 °C": {"prefactor_THz": 8500.0, "log10_of_the_rate_per_second": {"r²SCAN": -3.6, "HSE06": -5.7, "DD-PBE0": -6.7, "HISS": -11.4, "HSE06, relaxed": -5.5}, "range_in_decades": 7.8}, "250 °C": {"prefactor_THz": 5800.0, "log10_of_the_rate_per_second": {"r²SCAN": 1.9, "HSE06": 0.3, "DD-PBE0": -0.4, "HISS": -3.7, "HSE06, relaxed": 0.5}, "range_in_decades": 5.6}, "400 °C": {"prefactor_THz": 5000.0, "log10_of_the_rate_per_second": {"r²SCAN": 4.9, "HSE06": 3.7, "DD-PBE0": 3.2, "HISS": 0.5, "HSE06, relaxed": 3.8}, "range_in_decades": 4.4}}, "notes": ["Its prefactor is unusually large, as the modes are much softer at the saddle. The harmonic rate may be too high."]}]}], "note_on_the_runs": "A run of rough relaxations has up to four, with the time of all and the steps of the longest.", "run_times": ["rough r²SCAN relaxations of a search, in our DFT code, 24 runs (161 atoms): 44 to 587 s each on 8 vCPUs (AMD EPYC).", "rough r²SCAN bands, with their saddles and descents, in our DFT code, 193 runs (161 atoms): 98 to 2,140 s each on 8 vCPUs (AMD EPYC, Intel Xeon).", "r²SCAN saddle search and single point, in our DFT code, 5 runs (161 atoms): 271 to 340 s each on 8 vCPUs (AMD EPYC).", "single points in HSE06, DD-PBE0, HISS, with the search for lower states, in our DFT code, 8 runs (161 atoms): 35 to 63 s each on one H200.", "HSE06 saddle search and single point, in our DFT code, 4 runs (161 atoms): 25 to 33 s each on one H200.", "r²SCAN relaxation and single point, in our DFT code, 4 runs (161 atoms): 239 to 313 s each on 8 vCPUs (AMD EPYC).", "HSE06 relaxation and single point, in our DFT code, 4 runs (161 atoms): 19 to 27 s each on one H200.", "the whole cell's rough r²SCAN force constants, by finite differences, in our DFT code, 6 runs (161 atoms): 149 to 226 s each on one H200.", "the whole cell's rough r²SCAN force constants, by finite differences, in our DFT code, 2 runs (161 atoms): 182 to 184 s each on one H100.", "single points in r²SCAN, HSE06, DD-PBE0, HISS, with the search for lower states, in our DFT code, 3 runs (161 atoms): 45 to 59 s each on one H100."]}